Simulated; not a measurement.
{"formula": "Ni5SnS2", "space_group": "I4/mmm", "property": "Bader charges", "method": {"name": "r²SCAN+rVV10, with Bader's analysis of the density", "program": "our DFT code", "known_error": "In our tests on over 100 crystals, our DFT code's and VASP's mean charges of an element differed by 0.01 e in the median, and by about 0.3 e at most, in perchlorates, where our DFT code's match a calculation with all the electrons."}, "notes": ["Sites are numbered by element in the order of the structure's list, and are given only where an element's atoms differ by 0.05 e or more.", "A Bader charge is not an oxidation state: in a salt it's usually smaller, and in an alloy it also counts how the atoms share the space.", "Our own script averages the atoms' charges, and gives any maximum of the density on a bond between two like atoms of a non-metal or metalloid to those atoms.", "Electrons between the atoms, as in an electride, count as an atom's unless the density has a maximum there.", "The values leave out spin–orbit coupling."], "caution": "The crystal's structure or ground state is in some doubt; see the notes after the results.", "structure": {"cell": {"a": 3.635, "c": 17.271}, "sites": [["Ni", "2a", 0, 0, 0], ["Ni", "8g", 0, 0.5, 0.1092], ["Sn", "2b", 0, 0, 0.5], ["S", "4e", 0, 0, 0.1796]], "relaxed_in": "r²SCAN+rVV10", "starting_structure": "a guess, made by putting other elements into a known structure and scaling its cell"}, "values": {"mean_charges_e": {"Ni": 0.1, "Sn": 0.57, "S": -0.52}, "charges_of_unlike_sites_e": {"Ni1": -0.2, "Ni2": 0.17}, "mean_basin_volumes_Å3": {"Ni": 11.5, "Sn": 14.7, "S": 20.9}}, "ground_state": {"method": "r²SCAN+rVV10", "program": "our DFT code", "energy_above_hull_meV_per_atom": 24, "magnetic_order": "antiferromagnetic", "kind_of_order_is_decided_in_this_method": false}, "notes_on_the_results": {"notes": ["The remaining notes are on the crystal's structure and ground state.", "The magnetic order is undecided, since the lowest states are too close to rank with confidence. DFT often gives a metal weak moments that the real one lacks, so this one's may not be real."]}, "run_times": {"this_property": ["Our DFT code, r²SCAN+rVV10 single point with Bader charges (8 atoms, 800 k-points, spin-polarised): 46 s on 16 vCPUs (AMD EPYC)."]}}